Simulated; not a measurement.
{"material": "Fm-3m Cs₂GeF₆(111) on P6₃/mmc InSe(0001)", "family": "junctions of semiconductors and insulators", "design": {"substrate": "InSe", "film": "Cs2GeF6", "fit": 1}, "method": "One abrupt interface between two stoichiometric slabs in vacuum, at 0 K, with the film strained to the substrate. Indices are on the axes of each space group's standard setting. Each crystal was relaxed beforehand in r²SCAN+rVV10 in VASP. The learned potential PET-MAD ranked its faces and endings, and with D3 chose the arrangement, and but for magnetic metals and some other magnets set the film's thinning and inner displacements and each slab's far face, which DFT holds as they are. r²SCAN+rVV10 in our DFT code (PAW, 480 eV, dipole correction) relaxed up to 6 Å on each side of the interface, and the same atoms of each slab alone, for up to three pairs of endings. The values are those of the pair with the highest work of separation less the cost of its two cuts, which is the potential's less what the bare slabs gain in DFT. Band edges are those of the unstrained bulk crystals in HSE06, plus any spin–orbit shift from r²SCAN in VASP, lined up by the atoms' potentials in each slab's middle, and followed to the interface along any field there.", "check_against_measurements": {"summary": "The valence offsets were compared with published measurements on 103 pairs, whatever face was measured, and the conduction offsets on 40, many of them derived from measured gaps. They were 0.91 and 0.93 eV off (root mean square). Half of the valence offsets were within 0.38 eV, but 19 missed by over 1 eV, and the worst by 3.9 eV. Sorted afterwards, those with a face that is said to be made neutral by a partly filled plane, or with a warning of a field, did no better than predicting no change, and those with a gap of over 6 eV were about 1.2 eV off. The work and the dipole are unchecked. About a fifth of the library was added after this comparison: most of its magnets, ordered alloys and semimetals, every crystal of over 24 atoms, and those with Pr, Nd or a noble gas.", "properties": {"valence offset": {"bar": "missed, with a mean error in a change of 0.92 eV, against a bar of 0.35 and 1.76 for predicting no change", "least_change_taken_as_resolved": "0.95 eV"}, "conduction offset": {"bar": "missed, with a mean error in a change of 0.70 eV, against a bar of 0.35 and 1.42 for predicting no change", "least_change_taken_as_resolved": "0.95 eV"}}}, "known_limit": "Our DFT code often warns that a k-mesh, which is shifted off Γ, lacks the crystal's symmetry. For 107 bulk crystals with that warning, the HSE06 gaps were within 0.1 eV of VASP's. Its effect on the slabs is untested.", "warnings": ["Nothing tests how far the two crystals would react in time, or whether this interface could be grown. Other faces, endings or oxygen contents can give very different values."], "substrate": {"formula": "InSe", "space_group": "P6_3/mmc", "lattice_lengths_A": [4.026, 4.026, 16.911], "face": "(0001)", "cells_in_the_ending": 1, "outer_planes_before_relaxing": "Se, In at 1.3 Å", "on_the_relaxed_bare_face": "each element's outermost atom lies at a depth of 0.0 Å for Se and 1.3 Å for In", "hse06_gap_eV": 1.12, "r2scan_rvv10_gap_without_spin_orbit_coupling_eV": 0.81, "spin_orbit_coupling_included": true, "bare_ionisation_energy_eV": 5.69, "bare_electron_affinity_eV": 4.57}, "film": {"formula": "Cs2GeF6", "space_group": "Fm-3m", "lattice_lengths_A": [8.836, 8.836, 8.836], "face": "(111)", "cells_in_the_ending": 1, "outer_planes_before_relaxing": "CsF₃, Ge at 1.3 Å, CsF₃ at 2.4 Å", "on_the_relaxed_bare_face": "each element's outermost atom lies at a depth of 0.0 Å for Cs, 0.3 Å for F and 1.3 Å for Ge", "note": "The lattice lengths are the unstrained crystal's, and the bare levels the strained film's.", "hse06_gap_eV": 8.79, "r2scan_rvv10_gap_without_spin_orbit_coupling_eV": 7.32, "spin_orbit_coupling_included": true, "bare_ionisation_energy_eV": 9.43, "bare_electron_affinity_eV": 0.64}, "fit": "3 cells of Cs₂GeF₆(111) on 7 of InSe(0001), with [2-1-1] along [5-4-10], in 98.2 Å² and 192 atoms; the film is strained by −1.6% and −1.6% in the plane and +1.5% along its normal", "values": {"valence_offset_eV": -4.06, "conduction_offset_eV": 3.62, "work_of_separation_J_per_m2": 0.16, "shortest_distance_across_A": 3.54, "interface_dipole_eV": -0.32, "alignment": "straddling (type I), with the lower conduction edge in InSe and the higher valence edge in InSe"}, "standard_errors": {}, "definitions": {"valence_offset_eV": "The film's valence edge less the substrate's.", "conduction_offset_eV": "The film's conduction edge less the substrate's.", "work_of_separation_J_per_m2": "The energy to part the interface into two relaxed slabs, with the film still strained.", "shortest_distance_across_A": "The shortest distance between an atom of the substrate and one of the film.", "interface_dipole_eV": "How far joining raises the film's levels against the substrate's, from where a common vacuum level puts them."}, "search": ["the learned potential PET-MAD, with D3's dispersion, relaxed 32 placings, and has a work of separation of 0.17 J/m² for this one", "InSe ends, before relaxing and in one cell of its face, in Se, In at 1.3 Å", "Cs₂GeF₆ ends, before relaxing and in one cell of its face, in CsF₃, Ge at 1.3 Å, CsF₃ at 2.4 Å"], "other_endings": [], "bonding": "shortest distance across 3.54 Å (Cs–Se, the film's atom first); contacts within 1.17 times their covalent radii and 0.7 Å of both atoms' shortest: Cs–Se 7.1 per nm² at 3.54–4.07 Å, Cs–In 1.0 per nm² at 4.49 Å", "structure": {"cell_A": [[-2.013, 10.459, 0.0], [-8.051, -6.973, 0.0], [0.0, 0.0, 57.6]], "symbols": "Se In In Se Se In In Se Se In In Se Se In In Se Se In In Se Se In In Se Se In In Se Se In In Se Se In In Se Se In In Se Se In In Se Se In In Se Se In In Se Se In In Se Se In In Se Se In In Se Se In In Se Se In In Se Se In In Se Se In In Se Se In In Se Cs F F F Ge F F F Cs Cs F F F Ge F F F Cs Cs F F F Ge F F F Cs Cs F F F Ge F F F Cs Cs F F F Ge F F F Cs Cs F F F Ge F F F Cs Cs F F F Ge F F F Cs Cs F F F Ge F F F Cs Cs F F F Ge F F F Cs Cs F F F Ge F F F Cs Cs F F F Ge F F F Cs Cs F F F Ge F F F Cs", "substrate_atoms": 84, "positions_from_the_learned_potential_A": [[-6.03, -1.16, 6.98], [-4.02, -2.32, 8.24], [-4.03, -2.32, 11.04], [-6.04, -1.16, 12.31], [-4.03, -2.32, 15.44], [-6.04, -1.16, 16.71], [-6.04, -1.16, 19.5], [-4.03, -2.32, 20.77], [-6.04, -1.16, 23.89], [-4.03, -2.32, 25.17], [-4.03, -2.32, 27.97], [-6.04, -1.18, 29.25], [-8.04, 2.33, 6.98], [-6.03, 1.17, 8.24], [-6.04, 1.16, 11.04], [-8.05, 2.32, 12.31], [-6.04, 1.16, 15.44], [-8.05, 2.32, 16.71], [-8.05, 2.32, 19.5], [-6.04, 1.16, 20.77], [-8.05, 2.32, 23.89], [-6.04, 1.16, 25.17], [-6.04, 1.15, 27.98], [-8.05, 2.32, 29.25], [-4.02, 2.33, 6.98], [-2.01, 1.17, 8.24], [-2.01, 1.16, 11.04], [-4.03, 2.32, 12.31], [-2.01, 1.16, 15.44], [-4.03, 2.32, 16.71], [-4.03, 2.32, 19.5], [-2.01, 1.16, 20.77], [-4.03, 2.32, 23.89], [-2.01, 1.16, 25.17], [-2.01, 1.17, 27.97], [-4.03, 2.32, 29.24], [-6.03, 5.82, 6.98], [-4.02, 4.66, 8.24], [-4.03, 4.65, 11.04], [-6.04, 5.81, 12.31], [-4.03, 4.65, 15.44], [-6.04, 5.81, 16.71], [-6.04, 5.81, 19.5], [-4.03, 4.65, 20.77], [-6.04, 5.81, 23.89], [-4.03, 4.64, 25.15], [-4.07, 4.62, 27.93], [-6.04, 5.81, 29.23], [-8.04, -4.64, 6.98], [-8.05, 4.66, 8.24], [-8.05, 4.65, 11.04], [-8.05, -4.65, 12.31], [-8.05, 4.65, 15.44], [-8.05, -4.65, 16.71], [-8.05, -4.65, 19.5], [-8.05, 4.65, 20.77], [-8.05, -4.65, 23.89], [-8.05, 4.65, 25.16], [-8.06, 4.64, 27.96], [-8.05, -4.66, 29.26], [-2.01, 5.82, 6.98], [-8.05, -2.32, 8.24], [-8.05, -2.32, 11.04], [-2.01, 5.81, 12.31], [-8.05, -2.32, 15.44], [-2.01, 5.81, 16.71], [-2.01, 5.81, 19.5], [-8.05, -2.32, 20.77], [-2.01, 5.81, 23.89], [-8.04, -2.33, 25.16], [-8.02, -2.36, 27.95], [-2.02, 5.8, 29.1], [-2.01, -1.16, 6.98], [-2.01, 8.14, 8.24], [-2.01, 8.13, 11.04], [-2.01, -1.16, 12.31], [-2.01, 8.13, 15.44], [-2.01, -1.16, 16.71], [-2.01, -1.16, 19.5], [-2.01, 8.13, 20.77], [-2.01, -1.16, 23.89], [-2.01, 8.14, 25.15], [-2.0, 8.17, 27.94], [-2.0, -1.17, 29.22], [-2.43, 9.3, 50.62], [-1.37, 3.78, 50.36], [-8.25, 0.19, 50.36], [-3.71, 6.49, 50.35], [-5.12, 6.97, 49.34], [-0.81, 0.88, 48.28], [-4.0, 7.94, 48.28], [-8.52, 1.64, 48.28], [-1.76, 5.81, 47.94], [-5.11, 6.98, 45.41], [-2.12, 7.23, 45.14], [-2.81, 4.79, 45.14], [-8.4, -1.56, 45.14], [-1.76, 5.81, 44.09], [-1.4, 4.39, 43.03], [-8.76, -0.14, 43.03], [-3.17, 6.21, 43.03], [-2.43, 9.3, 42.77], [-1.76, 5.81, 40.23], [-0.78, 0.26, 39.97], [-3.48, 8.28, 39.97], [-9.07, 1.93, 39.97], [-2.43, 9.3, 38.91], [-2.07, 7.88, 37.86], [-9.43, 3.35, 37.86], [-1.83, -0.76, 37.86], [-5.11, 6.98, 37.59], [-2.44, 9.3, 35.06], [-1.37, 3.73, 34.77], [-8.22, 0.23, 34.78], [-3.77, 6.51, 34.76], [-5.14, 6.98, 33.66], [-0.82, 0.87, 32.63], [-4.0, 7.94, 32.65], [-8.56, 1.65, 32.69], [-1.75, 5.81, 32.6], [-6.45, -2.32, 50.62], [-7.41, 2.62, 50.36], [-6.24, 6.0, 50.36], [-7.74, -5.13, 50.35], [-1.09, 2.33, 49.34], [-6.85, -0.28, 48.28], [-8.03, -3.68, 48.28], [-4.5, -3.01, 48.28], [-7.8, 4.65, 47.94], [-1.09, 2.33, 45.41], [-6.15, -4.39, 45.14], [-8.85, 3.63, 45.14], [-6.39, 4.25, 45.14], [-7.8, 4.65, 44.09], [-7.44, 3.23, 43.03], [-6.75, 5.67, 43.03], [-7.2, -5.41, 43.03], [-6.46, -2.32, 42.77], [-7.8, 4.65, 40.23], [-6.82, -0.9, 39.97], [-7.5, -3.34, 39.97], [-5.05, -2.72, 39.97], [-6.46, -2.32, 38.91], [-6.1, -3.74, 37.86], [-5.41, -1.3, 37.86], [-7.87, -1.93, 37.86], [-1.09, 2.33, 37.59], [-6.46, -2.32, 35.06], [-7.39, 2.63, 34.73], [-6.26, 6.02, 34.71], [-7.76, -5.16, 34.73], [-1.1, 2.31, 33.67], [-6.87, -0.29, 32.67], [-8.02, -3.67, 32.68], [-4.51, -3.01, 32.61], [-7.81, 4.65, 32.42], [-4.44, 3.49, 50.62], [-3.38, -2.03, 50.36], [-2.21, 1.35, 50.36], [-5.73, 0.68, 50.35], [-7.13, 1.16, 49.34], [-4.84, 5.53, 48.28], [-6.02, 2.13, 48.28], [-2.48, 2.8, 48.28], [-3.77, 0.0, 47.94], [-7.13, 1.16, 45.41], [-4.13, 1.42, 45.14], [-4.82, -1.02, 45.14], [-2.36, -0.39, 45.14], [-3.77, 0.0, 44.09], [-3.41, -1.42, 43.03], [-2.72, 1.03, 43.03], [-5.18, 0.4, 43.03], [-4.44, 3.49, 42.77], [-3.77, 0.0, 40.23], [-4.8, 4.91, 39.97], [-5.49, 2.47, 39.97], [-3.03, 3.09, 39.97], [-4.44, 3.49, 38.91], [-4.08, 2.07, 37.86], [-3.4, 4.51, 37.86], [-5.85, 3.88, 37.86], [-7.13, 1.16, 37.59], [-4.45, 3.49, 35.05], [-3.41, -2.03, 34.7], [-2.21, 1.34, 34.72], [-5.72, 0.7, 34.72], [-7.13, 1.18, 33.68], [-4.84, 5.51, 32.66], [-6.03, 2.14, 32.62], [-2.5, 2.82, 32.65], [-3.79, 0.0, 32.4]], "relaxed_positions_A": [[-6.03, -1.16, 6.98], [-4.02, -2.32, 8.24], [-4.03, -2.32, 11.04], [-6.04, -1.16, 12.31], [-4.03, -2.32, 15.44], [-6.04, -1.16, 16.71], [-6.04, -1.16, 19.5], [-4.03, -2.32, 20.77], [-6.04, -1.16, 23.89], [-4.03, -2.32, 25.17], [-4.03, -2.32, 27.96], [-6.04, -1.17, 29.25], [-8.04, 2.33, 6.98], [-6.03, 1.17, 8.24], [-6.04, 1.16, 11.04], [-8.05, 2.32, 12.31], [-6.04, 1.16, 15.44], [-8.05, 2.32, 16.71], [-8.05, 2.32, 19.5], [-6.04, 1.16, 20.77], [-8.05, 2.32, 23.89], [-6.04, 1.16, 25.17], [-6.03, 1.15, 27.97], [-8.05, 2.33, 29.23], [-4.02, 2.33, 6.98], [-2.01, 1.17, 8.24], [-2.01, 1.16, 11.04], [-4.03, 2.32, 12.31], [-2.01, 1.16, 15.44], [-4.03, 2.32, 16.71], [-4.03, 2.32, 19.5], [-2.01, 1.16, 20.77], [-4.03, 2.32, 23.89], [-2.01, 1.16, 25.17], [-2.01, 1.17, 27.96], [-4.03, 2.33, 29.24], [-6.03, 5.82, 6.98], [-4.02, 4.66, 8.24], [-4.03, 4.65, 11.04], [-6.04, 5.81, 12.31], [-4.03, 4.65, 15.44], [-6.04, 5.81, 16.71], [-6.04, 5.81, 19.5], [-4.03, 4.65, 20.77], [-6.04, 5.81, 23.89], [-4.03, 4.64, 25.15], [-4.07, 4.62, 27.93], [-6.04, 5.81, 29.22], [-8.04, -4.64, 6.98], [-8.05, 4.66, 8.24], [-8.05, 4.65, 11.04], [-8.05, -4.65, 12.31], [-8.05, 4.65, 15.44], [-8.05, -4.65, 16.71], [-8.05, -4.65, 19.5], [-8.05, 4.65, 20.77], [-8.05, -4.65, 23.89], [-8.05, 4.65, 25.16], [-8.05, 4.65, 27.94], [-8.05, -4.66, 29.24], [-2.01, 5.82, 6.98], [-8.05, -2.32, 8.24], [-8.05, -2.32, 11.04], [-2.01, 5.81, 12.31], [-8.05, -2.32, 15.44], [-2.01, 5.81, 16.71], [-2.01, 5.81, 19.5], [-8.05, -2.32, 20.77], [-2.01, 5.81, 23.89], [-8.04, -2.33, 25.16], [-8.01, -2.36, 27.94], [-2.02, 5.81, 29.09], [-2.01, -1.16, 6.98], [-2.01, 8.14, 8.24], [-2.01, 8.13, 11.04], [-2.01, -1.16, 12.31], [-2.01, 8.13, 15.44], [-2.01, -1.16, 16.71], [-2.01, -1.16, 19.5], [-2.01, 8.13, 20.77], [-2.01, -1.16, 23.89], [-2.01, 8.14, 25.15], [-2.0, 8.18, 27.93], [-2.0, -1.16, 29.22], [-2.43, 9.3, 50.6], [-1.38, 3.78, 50.33], [-8.26, 0.19, 50.33], [-3.72, 6.49, 50.33], [-5.12, 6.97, 49.31], [-0.82, 0.88, 48.25], [-4.01, 7.94, 48.25], [-8.53, 1.64, 48.25], [-1.77, 5.81, 47.92], [-5.12, 6.97, 45.39], [-2.13, 7.23, 45.12], [-2.81, 4.79, 45.12], [-8.41, -1.56, 45.12], [-1.77, 5.81, 44.06], [-1.4, 4.39, 43.01], [-8.77, -0.14, 43.01], [-3.18, 6.21, 43.01], [-2.44, 9.3, 42.74], [-1.76, 5.81, 40.21], [-0.78, 0.26, 39.94], [-3.48, 8.28, 39.94], [-9.08, 1.93, 39.94], [-2.44, 9.3, 38.89], [-2.08, 7.88, 37.83], [-9.44, 3.35, 37.83], [-1.83, -0.76, 37.83], [-5.12, 6.97, 37.56], [-2.45, 9.3, 35.04], [-1.37, 3.73, 34.77], [-8.21, 0.23, 34.78], [-3.77, 6.51, 34.76], [-5.14, 6.98, 33.66], [-0.82, 0.87, 32.63], [-4.0, 7.94, 32.66], [-8.55, 1.65, 32.69], [-1.76, 5.81, 32.63], [-6.46, -2.32, 50.6], [-7.42, 2.62, 50.33], [-6.24, 6.0, 50.33], [-7.74, -5.14, 50.33], [-1.1, 2.32, 49.31], [-6.86, -0.28, 48.25], [-8.04, -3.68, 48.25], [-4.5, -3.01, 48.25], [-7.81, 4.65, 47.92], [-1.09, 2.33, 45.39], [-6.15, -4.39, 45.12], [-8.85, 3.63, 45.12], [-6.39, 4.25, 45.12], [-7.8, 4.65, 44.06], [-7.44, 3.23, 43.01], [-6.76, 5.67, 43.01], [-7.2, -5.41, 43.01], [-6.46, -2.32, 42.74], [-7.8, 4.65, 40.21], [-6.82, -0.9, 39.94], [-7.51, -3.35, 39.94], [-5.05, -2.72, 39.94], [-6.46, -2.32, 38.89], [-6.1, -3.74, 37.83], [-5.41, -1.3, 37.83], [-7.87, -1.93, 37.83], [-1.09, 2.33, 37.56], [-6.46, -2.32, 35.04], [-7.39, 2.63, 34.73], [-6.27, 6.02, 34.71], [-7.76, -5.16, 34.72], [-1.1, 2.31, 33.67], [-6.87, -0.29, 32.67], [-8.02, -3.67, 32.68], [-4.52, -3.0, 32.62], [-7.82, 4.65, 32.43], [-4.45, 3.49, 50.6], [-3.39, -2.03, 50.33], [-2.22, 1.35, 50.33], [-5.73, 0.68, 50.33], [-7.14, 1.16, 49.31], [-4.84, 5.53, 48.25], [-6.02, 2.13, 48.25], [-2.49, 2.8, 48.25], [-3.78, 0.0, 47.92], [-7.13, 1.16, 45.39], [-4.14, 1.42, 45.12], [-4.83, -1.02, 45.12], [-2.37, -0.4, 45.12], [-3.78, 0.0, 44.06], [-3.42, -1.42, 43.01], [-2.73, 1.02, 43.01], [-5.19, 0.4, 43.01], [-4.45, 3.49, 42.74], [-3.78, 0.0, 40.21], [-4.81, 4.91, 39.94], [-5.5, 2.47, 39.94], [-3.04, 3.09, 39.94], [-4.45, 3.49, 38.89], [-4.09, 2.07, 37.83], [-3.4, 4.51, 37.83], [-5.86, 3.88, 37.83], [-7.13, 1.16, 37.56], [-4.45, 3.49, 35.04], [-3.42, -2.03, 34.7], [-2.21, 1.33, 34.71], [-5.72, 0.7, 34.72], [-7.13, 1.18, 33.68], [-4.84, 5.51, 32.66], [-6.03, 2.14, 32.63], [-2.5, 2.82, 32.66], [-3.79, 0.0, 32.41]], "largest_force_eV_per_A": 0.014}, "run_times": ["structure search with the learned potential PET-MAD and D3 (192 atoms): 458 s on 16 vCPUs (AMD EPYC).", "r²SCAN+rVV10 potentials and edges of a bulk crystal in our DFT code, 2 runs (8 to 9 atoms): 5 to 8 s each on 16 vCPUs (AMD EPYC, Intel Xeon).", "HSE06 band edges of a bulk crystal in our DFT code, 2 runs (8 to 9 atoms): 7 to 14 s each on 16 vCPUs (AMD EPYC, Intel Xeon).", "r²SCAN+rVV10 relaxation of a slab in our DFT code, 3 runs (84 to 192 atoms): 51 to 401 s each on 16 vCPUs (AMD EPYC, Intel Xeon).", "r²SCAN+rVV10 single point of a slab in our DFT code, 3 runs (84 to 192 atoms): 20 to 332 s each on 16 vCPUs (AMD EPYC, Intel Xeon)."]}